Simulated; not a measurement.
{"property": "cleavage", "host": "GaP", "host_structure": "zinc-blende", "plane": "(1 1 1)", "series": ["The cleavage of zinc-blende GaP", "The cleavage of zinc-blende crystals on (1 1 1)"], "definition": "The work of separation is the energy to part the crystal at a cut, per unit area, and so is the sum of the two new faces' energies. The rigid one moves the two sides apart with no atom relaxed, and the traction is its slope with the opening. The cut is the one with the lowest relaxed work that was found in the plane's own cell, and the lowest work also counts any wider cell that was searched. Griffith's toughness is the stress intensity at which a sharp mode-I crack on this plane releases the lowest work, by anisotropic elasticity in plane strain. It is given as a range over the directions of the crack's front. It leaves out lattice trapping and plastic flow, so a ductile metal's real toughness is far higher. The z axis is the plane's normal, so a slab's upper face is (1 1 1).", "method": "r²SCAN in VASP 6.6.1 (a patched build), on 12 atoms that are 18.9 Å thick, in a cell of 3.86 × 3.86 Å at 60°, with about 12.5 Å of vacuum once they're apart. The learned potential PET-MAD ranked 3 cuts of the plane's own cell, and searched the lowest for other forms, in 62 relaxations from shakes and bursts of heat. It searched 1 doubled cell and the 2×2 one likewise, for reconstructions and stepped cuts, in 3540 more. r²SCAN then relaxed the starts that are listed, and every value and structure here is DFT's. No atom was added or removed, and a reconstruction of a longer period would be missed. Proposed forms in which a layer peels off were left out, since in a metastable crystal they begin another phase. So were clean faces on which the search's heat or hard shakes had put an atom on another element's site, or sunk one metal below another, which takes diffusion. The slab's middle, with 4 of its atoms, was held as in the crystal. The rest was relaxed on 36 k-points, and the energy is on 100 k-points, with Gaussian smearing of 0.1 eV and, where its faces differ, a dipole correction. A relaxation had that only if the slab has a gap and its two vacuum levels differ by over 1 eV. The closed cell has the same points in the plane, and its cut was opened by lengthening its third vector, with fewer points along that as it opens. All values are from plane waves to 600 eV and the PAW datasets Ga_h and P_h. Stresses were corrected for the basis's Pulay stress. Moments, parallel on each face, were tried on the atoms that lose bonds, in the rigid cut and in any low slab with a gap under 0.6 eV. A magnetic state is given if it's over 4 meV lower, so where moments are just setting in, a traction can be too high by a few per cent of the peak. PBEsol and r²SCAN+rVV10 repeated the key energies, and the traction at r²SCAN's peak, as single points on its structures, strained to their own lattices, but for r²SCAN+rVV10, which is on r²SCAN's. HSE06 repeated the relaxed work on the unstrained structures and 16 k-points, with r²SCAN's change to the finer mesh added. The other functionals had the starting moments of r²SCAN's magnetic states, and tried no others. Bader's charges are from critic2. Neighbours are listed out to 2.88 Å, or to 1.22 times the nearest one's distance if that is more, and gaps are those on the k-mesh. There is no spin–orbit coupling, zero-point motion or temperature.", "known_errors": "On the cases calculated so far, the main method missed its check against published measurements, most of them taken from abstracts or at second hand: Griffith's toughness was off by 31% (0.18 MPa√m) at the median of 37 measured planes of brittle crystals, and too low in 25, and the order was right in 92% of the pairs whose measurements differ by over 30%. The plane of lowest toughness was one that is seen to cleave most readily in 36 of 47 crystals. In a sample of planes, a finer k-mesh or a thicker slab moved the work by under 1%, but by 3% where a face reconstructs deeply. Single points in a second code, our DFT code, on the same structures gave most works within 2%, and all within about 4%. With dispersion a slab still attracts its images: twice the vacuum raised such functionals' works by up to 0.013 J/m², which is 3% of a layered crystal's. A harder search of the wider cells was then added wherever a wider form competes, except in metallic elements, but such a plane may have a still lower one. The traction is that of the cut of the lowest rigid work, and on the learned potential another cut's peak is over 10% lower in 4% of planes.", "doubts": ["Some of these results are doubtful; see the notes after them."], "rigid_work_of_separation_J_per_m2": {"r2SCAN": 3.3, "PBEsol": 3.24, "r2SCAN+rVV10": 3.57}, "relaxed_work_of_separation_J_per_m2": {"r2SCAN": 3.23, "PBEsol": 3.19, "r2SCAN+rVV10": 3.5, "HSE06": 3.35}, "relaxed_work_of_separation_in_a_wider_cell_J_per_m2": {"r2SCAN": 2.32, "PBEsol": 2.16, "r2SCAN+rVV10": 2.59, "HSE06": 2.25}, "agreement_on_the_lowest_work": "The methods span 0.43 J/m², or 18% of their mean size.", "peak_traction_GPa": {"r2SCAN": 20.8, "PBEsol": 19.8, "r2SCAN+rVV10": 21.5}, "agreement_on_the_traction": "The methods span 1.7 GPa, or 8% of their mean size.", "opening_at_the_peak_r2SCAN_ang": 0.6, "Griffith_toughness_r2SCAN_MPa_sqrt_m": [0.6, 0.6], "stiffness_along_the_normal_r2SCAN_GPa": 186, "cut": {"bonds_broken_in_the_cell": "1 Ga–P of 2.36 Å", "outermost_atoms": "1 Ga on the upper face and 1 P on the lower", "gap_between_its_atomic_planes_ang": 2.36, "bonds_broken_per_nm2": 7.8, "rigid_work_per_broken_bond_r2SCAN_eV": 2.65}, "perfect_crystal_r2SCAN": {"space_group": "F-43m (216)", "conventional_cell_to_which_the_indices_refer": {"a_ang": 5.452}, "gap_eV": 1.85, "atoms": [{"element": "P", "neighbours_ang": "4 Ga at 2.361", "bader_charge_e": -0.91}, {"element": "Ga", "neighbours_ang": "4 P at 2.361", "bader_charge_e": 0.91}]}, "rigid_opening_r2SCAN": {"columns": ["opening_ang", "energy_J_per_m2", "traction_GPa", "gap_eV", "largest_moment_muB"], "rows": ["0 | 0.0 | 0.0 | 1.88 | –", "0.15 | 0.094 | 11.4 | 1.86 | –", "0.3 | 0.313 | 17.3 | 1.68 | –", "0.45 | 0.591 | 20.1 | 1.43 | –", "0.6 | 0.896 | 20.8 | 1.15 | –", "0.8 | 1.304 | 20.0 | 0.8 | –", "1.05 | 1.776 | 17.6 | 0.41 | –", "1.4 | 2.331 | 13.9 | 0.0 | –", "1.9 | 2.824 | 6.73 | 0.0 | 0.12", "2.6 | 3.138 | 2.22 | 0.0 | 0.14", "3.6 | 3.253 | 0.34 | 0.0 | 0.15", "apart | 3.3 | – | 0.0 | 0.16"]}, "starts_on_the_coarser_mesh_r2SCAN": [{"start": "the rigid cut", "work_J_per_m2": 3.5}, {"start": "a trial of moments", "work_J_per_m2": 3.23, "ended": "as the one given"}, {"start": "a shake of the best", "work_J_per_m2": 3.22}, {"start": "the potential's lowest", "cells": 4, "cut": "another, which is stepped", "work_J_per_m2": 2.32, "ended": "as the one given"}, {"start": "the potential's lowest", "cells": 2, "cut": "another, which is stepped", "work_J_per_m2": 2.78}, {"start": "the potential's lowest", "cells": 2, "work_J_per_m2": 2.92}, {"start": "a shake of the best", "cells": 4, "cut": "another, which is stepped", "work_J_per_m2": 2.32}], "relaxed_slab_r2SCAN": {"slab_gap_eV": 0.0, "work_function_eV": {"upper_face": 4.01, "lower_face": 5.48}, "moment_muB_per_cell": 1.39, "outermost_atoms_of_the_upper_face": [{"element": "Ga", "depth_ang": 0.0, "moved_outwards_ang": -0.04, "moved_sideways_ang": 0.0, "neighbours_ang": "3 P at 2.335", "bader_charge_e": 0.66, "moment_muB": 0.15}, {"element": "P", "depth_ang": 0.71, "moved_outwards_ang": 0.04, "moved_sideways_ang": 0.0, "neighbours_ang": "3 Ga at 2.335, 1 Ga at 2.396", "bader_charge_e": -0.88, "moment_muB": 0.02}], "outermost_atoms_of_the_lower_face": [{"element": "P", "depth_ang": 0.0, "moved_outwards_ang": -0.06, "moved_sideways_ang": 0.0, "neighbours_ang": "3 Ga at 2.322", "bader_charge_e": -0.72, "moment_muB": 0.14}, {"element": "Ga", "depth_ang": 0.66, "moved_outwards_ang": 0.07, "moved_sideways_ang": 0.0, "neighbours_ang": "3 P at 2.322, 1 P at 2.425", "bader_charge_e": 0.89, "moment_muB": 0.0}], "structure": {"cell_ang": [[3.855, 0.0, 0.0], [1.928, 3.339, 0.0], [0.0, 0.0, 29.0]], "atoms_ang": ["P 1.928 1.113 6.306", "Ga 3.855 2.226 6.967", "P 3.855 2.226 9.392", "Ga 5.783 3.339 10.160", "P 5.783 3.339 12.546", "Ga 7.711 4.452 13.333", "P 7.711 4.452 15.694", "Ga 9.638 5.565 16.480", "P 9.638 5.565 18.862", "Ga 11.566 6.678 19.633", "P 11.566 6.678 22.029", "Ga 13.494 7.791 22.735"]}}, "slab_in_the_wider_cell_r2SCAN": {"cell": "7.71 × 7.71 Å at 60°", "sort": "a stepped cut, which shares the atoms otherwise between the sides", "slab_gap_eV": 0.39, "ionisation_energy_of_the_highest_filled_level_which_may_be_a_surface_state_eV": {"upper_face": 4.52, "lower_face": 4.82}, "outermost_atoms_of_the_upper_face": [{"element": "Ga", "depth_ang": 0.0, "neighbours_ang": "2 P at 2.289, 1 P at 2.395", "bader_charge_e": 0.78}, {"element": "P", "depth_ang": 0.08, "neighbours_ang": "2 Ga at 2.289, 1 Ga at 2.409", "bader_charge_e": -0.73}, {"element": "P", "depth_ang": 0.09, "neighbours_ang": "2 Ga at 2.289, 1 Ga at 2.409", "bader_charge_e": -0.73}, {"element": "P", "depth_ang": 0.16, "neighbours_ang": "3 Ga at 2.395, 1 Ga at 2.410", "bader_charge_e": -0.94}, {"element": "Ga", "depth_ang": 2.48, "neighbours_ang": "2 P at 2.369, 1 P at 2.381, 1 P at 2.409", "bader_charge_e": 0.87}], "outermost_atoms_of_the_lower_face": [{"element": "Ga", "depth_ang": 0.0, "neighbours_ang": "3 P at 2.404", "bader_charge_e": 0.77}, {"element": "P", "depth_ang": 0.94, "neighbours_ang": "3 Ga at 2.332", "bader_charge_e": -0.8}, {"element": "P", "depth_ang": 1.17, "neighbours_ang": "1 Ga at 2.390, 3 Ga at 2.406", "bader_charge_e": -0.89}, {"element": "Ga", "depth_ang": 1.6, "neighbours_ang": "3 P at 2.390, 1 P at 2.513", "bader_charge_e": 0.93}, {"element": "Ga", "depth_ang": 2.01, "neighbours_ang": "2 P at 2.334, 2 P at 2.408", "bader_charge_e": 0.86}], "structure": {"cell_ang": [[7.711, 0.0, 0.0], [3.855, 6.678, 0.0], [0.0, 0.0, 31.4]], "atoms_ang": ["Ga 1.927 3.335 7.479", "Ga 5.783 5.561 9.083", "Ga 7.577 2.146 9.491", "Ga 9.638 5.716 9.491", "P 1.927 1.233 8.646", "P 3.748 4.387 8.645", "P 5.783 1.110 8.421", "P 7.817 4.387 8.645", "Ga 3.989 2.146 9.491", "Ga 7.689 6.662 12.540", "Ga 9.638 3.337 12.551", "Ga 11.587 6.662 12.540", "P 3.859 2.221 11.823", "P 5.783 5.562 11.595", "P 7.706 2.221 11.823", "P 9.638 5.568 11.823", "Ga 5.783 3.360 12.540", "Ga 9.638 7.791 15.694", "Ga 11.566 4.452 15.694", "Ga 13.493 7.791 15.694", "P 5.783 3.339 14.907", "P 7.710 6.678 14.907", "P 9.638 3.339 14.907", "P 11.566 6.678 14.907", "Ga 7.710 4.452 15.694", "Ga 11.569 8.905 18.833", "Ga 13.493 5.565 18.834", "Ga 15.418 8.905 18.833", "P 7.710 4.452 18.054", "P 9.638 7.791 18.054", "P 11.566 4.452 18.054", "P 13.493 7.791 18.054", "Ga 9.638 5.561 18.858", "Ga 13.493 10.006 22.031", "Ga 15.412 6.683 22.033", "Ga 17.349 10.016 21.944", "P 9.638 5.566 21.216", "P 11.573 8.899 21.195", "P 13.493 5.573 21.196", "P 15.414 8.899 21.195", "Ga 11.575 6.683 22.033", "Ga 15.279 11.212 24.514", "Ga 17.349 7.627 24.514", "Ga 19.418 11.212 24.514", "P 11.770 6.796 24.431", "P 13.493 9.782 24.429", "P 15.217 6.796 24.431", "P 17.349 10.016 24.354"]}}, "notes_on_the_results": {"doubts": ["The narrow slab relaxed without the dipole correction, though its faces' levels differ by 1.5 eV. With it its ions would move a little, and those levels with them.", "The cut's two faces differ, and charge or a field can pass between them through so thin a slab. The work may then depend on its thickness. The rigid cut has no gap, as is usual for a polar cut, whose work may be much lower with a stepped cut in a larger cell than was searched."]}, "run_times": ["r²SCAN relaxation of the crystal, in VASP (2 atoms): 172 s on 16 vCPUs (AMD EPYC).", "a search of cuts and their faces on the learned potential PET-MAD (12 atoms): 101 s on 16 vCPUs (AMD EPYC).", "r²SCAN relaxation of a slab, in VASP, 5 runs (12 to 24 atoms): 1,198 to 2,047 s each on 16 vCPUs (AMD EPYC, Intel Xeon).", "r²SCAN relaxation of a slab, from a shake, in VASP (12 atoms): 2,108 s on 16 vCPUs (AMD EPYC).", "r²SCAN single point of the closed cell, in VASP, 2 runs (12 atoms): 52 to 105 s each on 16 vCPUs (AMD EPYC).", "r²SCAN single point of a slab, in VASP, 2 runs (12 atoms): 726 to 1,256 s each on 16 vCPUs (AMD EPYC).", "r²SCAN single point of a partly opened cut, in VASP, 10 runs (12 atoms): 130 to 1,030 s each on 16 vCPUs (AMD EPYC, Intel Xeon).", "PBEsol relaxation of the crystal, in VASP (2 atoms): 17 s on 16 vCPUs (AMD EPYC).", "PBEsol single point of the closed cell, in VASP (12 atoms): 49 s on 16 vCPUs (Intel Xeon).", "PBEsol single point of a slab, in VASP, 2 runs (12 atoms): 189 to 247 s each on 16 vCPUs (AMD EPYC, Intel Xeon).", "PBEsol single point of a partly opened cut, in VASP (12 atoms): 45 s on 16 vCPUs (AMD EPYC).", "r²SCAN+rVV10 single point of the closed cell, in VASP (12 atoms): 147 s on 16 vCPUs (AMD EPYC).", "r²SCAN+rVV10 single point of a slab, in VASP, 2 runs (12 atoms): 732 to 3,937 s each on 16 vCPUs (AMD EPYC).", "r²SCAN+rVV10 single point of a partly opened cut, in VASP (12 atoms): 286 s on 16 vCPUs (AMD EPYC).", "HSE06 single point of the closed cell, in VASP (12 atoms): 229 s on 32 vCPUs (AMD EPYC).", "HSE06 single point of a slab, in VASP, 3 runs (12 to 48 atoms): 1,846 to 8,750 s each on 32 vCPUs (AMD EPYC, Intel Xeon).", "r²SCAN single point of a slab, in VASP, 5 runs (12 to 48 atoms): 970 to 7,981 s each on 32 vCPUs (AMD EPYC, Intel Xeon).", "a search of faces in a wider cell on the learned potential PET-MAD, 8 runs (24 to 48 atoms): 650 to 5,711 s each on 16 vCPUs (AMD EPYC, Intel Xeon).", "r²SCAN relaxation of a slab, in VASP, 2 runs (48 atoms): 3,104 to 6,585 s each on 32 vCPUs (AMD EPYC).", "r²SCAN trial of moments, in VASP (48 atoms): 2,411 s on 32 vCPUs (AMD EPYC).", "r²SCAN trial of moments, in VASP, 4 runs (24 atoms): 873 to 1,434 s each on 16 vCPUs (AMD EPYC).", "r²SCAN relaxation of a slab, from a shake, in VASP (48 atoms): 6,162 s on 32 vCPUs (AMD EPYC).", "PBEsol single point of a slab, in VASP, 2 runs (48 atoms): 736 to 2,375 s each on 32 vCPUs (Intel Xeon).", "r²SCAN+rVV10 single point of a slab, in VASP, 3 runs (48 atoms): 2,344 to 8,838 s each on 32 vCPUs (AMD EPYC, Intel Xeon).", "r²SCAN phonons and stiffness of the unstrained crystal, in VASP (32 atoms): 3,391 s on 32 vCPUs (AMD EPYC)."]}